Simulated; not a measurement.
{"material": "Fm-3m PbS(110) on Ia-3 Y₂O₃(110)", "family": "junctions of semiconductors and insulators", "design": {"substrate": "Y2O3", "film": "PbS", "fit": 1}, "method": "One abrupt interface between two stoichiometric slabs in vacuum, at 0 K, with the film strained to the substrate. Indices are on the axes of each space group's standard setting. Each crystal was relaxed beforehand in r²SCAN+rVV10 in VASP. The learned potential PET-MAD ranked its faces and endings, and with D3 chose the arrangement, and but for magnetic metals and some other magnets set the film's thinning and inner displacements and each slab's far face, which DFT holds as they are. r²SCAN+rVV10 in our DFT code (PAW, 480 eV, dipole correction) relaxed up to 6 Å on each side of the interface, and the same atoms of each slab alone, for up to three pairs of endings. The values are those of the pair with the highest work of separation less the cost of its two cuts, which is the potential's less what the bare slabs gain in DFT. Band edges are those of the unstrained bulk crystals in HSE06, plus any spin–orbit shift, lined up by the atoms' potentials in each slab's middle, and followed to the interface along any field there. The spin–orbit shifts of PbS are HSE06's own, on that build. They're how far the whole zone's edges move, against the mean potential, when the coupling is turned on. The spin–orbit shifts of Y₂O₃ are from r²SCAN in VASP.", "check_against_measurements": {"summary": "The valence offsets were compared with published measurements on 103 pairs, whatever face was measured, and the conduction offsets on 40, many of them derived from measured gaps. They were 0.91 and 0.93 eV off (root mean square). Half of the valence offsets were within 0.38 eV, but 19 missed by over 1 eV, and the worst by 3.9 eV. Sorted afterwards, those with a face that is said to be made neutral by a partly filled plane, or with a warning of a field, did no better than predicting no change, and those with a gap of over 6 eV were about 1.2 eV off. The work and the dipole are unchecked. About a fifth of the library was added after this comparison: most of its magnets, ordered alloys and semimetals, every crystal of over 24 atoms, and those with Pr, Nd or a noble gas.", "properties": {"valence offset": {"bar": "missed, with a mean error in a change of 0.92 eV, against a bar of 0.35 and 1.76 for predicting no change", "least_change_taken_as_resolved": "0.95 eV"}, "conduction offset": {"bar": "missed, with a mean error in a change of 0.70 eV, against a bar of 0.35 and 1.42 for predicting no change", "least_change_taken_as_resolved": "0.95 eV"}}}, "known_limit": "Our DFT code often warns that a k-mesh, which is shifted off Γ, lacks the crystal's symmetry. For 107 bulk crystals with that warning, the HSE06 gaps were within 0.1 eV of VASP's. Its effect on the slabs is untested.", "warnings": ["Only those faces of Y₂O₃ that have small cells were tried, so it may have one of lower energy.", "Nothing tests how far the two crystals would react in time, or whether this interface could be grown. Other faces, endings or oxygen contents can give very different values."], "caution": "Some of these results are doubtful; see the notes after them.", "substrate": {"formula": "Y2O3", "space_group": "Ia-3", "lattice_lengths_A": [10.585, 10.585, 10.585], "face": "(110)", "cells_in_the_ending": 1, "outer_planes_before_relaxing": "Y₃O₃, YO₃ at 0.4 Å, YO₃ at 1.9 Å, Y₃O₂ at 2.2 Å", "on_the_relaxed_bare_face": "each element's outermost atom lies at a depth of 0.0 Å for O and 0.1 Å for Y", "hse06_gap_eV": 5.68, "r2scan_rvv10_gap_without_spin_orbit_coupling_eV": 4.61, "spin_orbit_coupling_included": true, "bare_ionisation_energy_eV": 5.92, "bare_electron_affinity_eV": 0.25}, "film": {"formula": "PbS", "space_group": "Fm-3m", "lattice_lengths_A": [5.944, 5.944, 5.944], "face": "(110)", "cells_in_the_ending": 1, "outer_planes_before_relaxing": "PbS, PbS at 2.1 Å", "on_the_relaxed_bare_face": "each element's outermost atom lies at a depth of 0.0 Å for Pb and 0.1 Å for S", "note": "The lattice lengths are the unstrained crystal's, and the bare levels the strained film's.", "hse06_gap_eV": 0.3, "r2scan_rvv10_gap_without_spin_orbit_coupling_eV": 0.59, "spin_orbit_coupling_included": true, "bare_ionisation_energy_eV": 4.59, "bare_electron_affinity_eV": 4.29}, "fit": "6 cells of PbS(110) on 2 of Y₂O₃(110), with [1-1-1] along [001], in 158.5 Å² and 332 atoms; the film is strained by +2.8% and +2.8% in the plane and −2.4% along its normal", "values": {"valence_offset_eV": 2.32, "conduction_offset_eV": -3.06, "work_of_separation_J_per_m2": 0.79, "shortest_distance_across_A": 2.27, "interface_dipole_eV": 0.98, "alignment": "straddling (type I), with the lower conduction edge in PbS and the higher valence edge in PbS"}, "standard_errors": {}, "definitions": {"valence_offset_eV": "The film's valence edge less the substrate's.", "conduction_offset_eV": "The film's conduction edge less the substrate's.", "work_of_separation_J_per_m2": "The energy to part the interface into two relaxed slabs, with the film still strained.", "shortest_distance_across_A": "The shortest distance between an atom of the substrate and one of the film.", "interface_dipole_eV": "How far joining raises the film's levels against the substrate's, from where a common vacuum level puts them."}, "search": ["the learned potential PET-MAD, with D3's dispersion, relaxed 32 placings of 2 pairs of endings, and has a work of separation of 0.82 J/m² for this one", "Y₂O₃ ends, before relaxing and in one cell of its face, in Y₃O₃, YO₃ at 0.4 Å, YO₃ at 1.9 Å, Y₃O₂ at 2.2 Å", "PbS ends, before relaxing and in one cell of its face, in PbS, PbS at 2.1 Å"], "other_endings": ["in the same DFT with Y₂O₃ ending in YO₃, Y₃O₂ at 0.4 Å, O at 0.6 Å, Y₃O₃ at 2.1 Å, which ranks 0.07 J/m² behind: valence offset +2.61 eV, conduction offset −2.77 eV, dipole +1.10 eV and work of separation 0.73 J/m², with a bare ionisation energy of 6.10 eV for Y₂O₃ and Pb–O nearest across (its joined cell's furthest atom, of Pb, moved 1.44 Å; less sure, for a rearranged joined cell)"], "bonding": "shortest distance across 2.27 Å (Pb–O, the film's atom first); contacts within 1.17 times their covalent radii and 0.7 Å of both atoms' shortest: Pb–O 3.2 per nm² at 2.27–2.39 Å, S–Y 5.7 per nm² at 2.88–3.34 Å, Pb–Y 2.5 per nm² at 3.39–3.60 Å", "structure": {"cell_A": [[6.111, 8.643, 0.0], [-12.223, 8.643, 0.0], [0.0, 0.0, 53.76]], "symbols": "O Y O O Y Y O O Y O Y O O O Y Y O O O Y O Y O O Y Y O O Y O Y O O O Y Y O O O Y O Y O O Y Y O O Y O Y O O O Y Y O O O Y O Y O O Y Y O O Y O Y O O O Y Y O O O Y O Y O O Y Y O O Y O Y O O O Y Y O O O Y O Y O O Y Y O O Y O Y O O O Y Y O O O Y O Y O O Y Y O O Y O Y O O O Y Y O O O Y O Y O O Y Y O O Y O Y O O O Y Y O O O Y O Y O O Y Y O O Y O Y O O O Y Y O O O Y O Y O O Y Y O O Y O Y O O O Y Y O O O Y Pb S Pb S Pb S Pb S Pb S Pb S Pb S Pb S Pb S Pb S Pb S Pb S Pb S Pb S Pb S Pb S Pb S Pb S Pb S Pb S Pb S Pb S Pb S Pb S Pb S Pb S Pb S Pb S Pb S Pb S Pb S Pb S Pb S Pb S Pb S Pb S Pb S Pb S Pb S Pb S Pb S Pb S Pb S Pb S Pb S Pb S Pb S Pb S Pb S Pb S Pb S Pb S Pb S Pb S Pb S Pb S Pb S Pb S Pb S Pb S Pb S Pb S Pb S Pb S Pb S Pb S", "substrate_atoms": 200, "positions_from_the_learned_potential_A": [[0.86, 4.26, 6.85], [-7.91, 8.86, 7.04], [-8.39, 10.98, 6.91], [-5.57, 14.57, 7.06], [1.54, 2.23, 7.21], [4.61, 6.53, 7.24], [2.45, 6.98, 7.11], [-3.71, 10.61, 7.42], [-1.24, 4.17, 7.39], [-9.96, 8.66, 7.45], [1.72, 5.35, 8.56], [5.25, 7.83, 8.79], [-6.97, 9.46, 8.85], [-8.18, 13.87, 8.83], [-7.81, 11.64, 8.95], [-1.72, 7.27, 8.87], [-5.62, 12.03, 9.09], [2.09, 3.11, 9.13], [-0.47, 5.4, 9.09], [-4.75, 9.9, 9.19], [-0.73, 8.54, 10.5], [4.38, 6.63, 10.62], [2.06, 6.44, 10.58], [-0.46, 2.31, 10.77], [-1.51, 4.33, 10.84], [-7.64, 8.64, 10.86], [-5.64, 14.98, 10.9], [-8.17, 10.86, 11.07], [-10.49, 10.67, 11.07], [-5.37, 8.72, 11.16], [-1.33, 7.42, 12.46], [-5.64, 11.88, 12.54], [-8.17, 14.23, 12.55], [-0.47, 5.26, 12.62], [1.73, 5.68, 12.71], [-4.38, 10.0, 12.71], [2.06, 3.47, 12.79], [0.86, 7.84, 12.86], [-11.36, 9.45, 12.87], [-7.84, 12.02, 12.95], [3.92, 8.64, 14.26], [-4.78, 13.1, 14.33], [-2.33, 6.71, 14.34], [-8.44, 10.48, 14.5], [-7.64, 15.12, 14.58], [1.53, 2.16, 14.58], [-0.73, 2.48, 14.66], [2.33, 6.25, 14.81], [1.73, 8.5, 14.82], [-6.97, 12.97, 14.9], [-4.38, 9.58, 16.2], [2.19, 3.52, 16.28], [-0.86, 5.12, 16.29], [-11.23, 9.5, 16.37], [-1.73, 7.28, 16.45], [-7.84, 11.6, 16.45], [0.47, 7.7, 16.53], [5.12, 7.38, 16.6], [-6.58, 9.72, 16.61], [1.33, 5.54, 16.69], [-6.84, 12.87, 18.0], [1.33, 2.3, 18.08], [-4.05, 10.76, 18.08], [2.58, 6.62, 18.24], [-7.64, 8.64, 18.32], [-1.53, 4.32, 18.32], [-8.69, 10.66, 18.4], [-2.06, 6.52, 18.56], [-7.44, 14.98, 18.56], [0.73, 4.41, 18.64], [-7.45, 11.76, 19.96], [0.46, 7.56, 20.01], [-11.21, 9.88, 20.05], [-6.58, 9.57, 20.12], [-4.39, 9.98, 20.19], [1.73, 5.68, 20.2], [5.13, 7.81, 20.26], [-5.25, 12.17, 20.35], [-8.31, 13.8, 20.35], [-1.73, 7.72, 20.39], [0.88, 4.31, 21.8], [-7.8, 8.77, 21.85], [-8.38, 11.0, 21.84], [-5.41, 14.81, 22.02], [-10.66, 10.77, 22.12], [4.51, 6.58, 22.13], [2.26, 6.78, 22.17], [-3.83, 10.57, 22.36], [-1.31, 4.24, 22.3], [-10.0, 8.58, 22.5], [1.77, 5.12, 23.69], [5.36, 7.96, 23.82], [-6.98, 9.46, 23.88], [-8.23, 13.73, 23.54], [-7.85, 11.71, 23.91], [-1.83, 7.44, 23.83], [-5.51, 11.95, 24.08], [-10.07, 11.63, 23.99], [-0.45, 5.62, 24.18], [-4.84, 9.71, 24.16], [-2.2, 12.9, 6.85], [1.26, 8.86, 7.04], [0.77, 10.98, 6.91], [-2.52, 5.92, 7.06], [-1.51, 10.87, 7.21], [-4.56, 6.53, 7.24], [-6.72, 6.98, 7.11], [-0.66, 1.96, 7.42], [-4.3, 12.81, 7.39], [-0.79, 8.66, 7.45], [-7.44, 5.35, 8.56], [-3.91, 7.83, 8.79], [2.2, 9.46, 8.85], [-5.13, 5.23, 8.83], [1.35, 11.64, 8.95], [-4.77, 15.91, 8.87], [-2.56, 3.38, 9.09], [-0.97, 11.75, 9.13], [-3.52, 14.04, 9.09], [-1.69, 1.26, 9.19], [-9.9, 8.54, 10.5], [-4.79, 6.63, 10.62], [-7.11, 6.44, 10.58], [-3.52, 10.95, 10.77], [-4.57, 12.97, 10.84], [1.52, 8.64, 10.86], [-2.58, 6.34, 10.9], [1.0, 10.86, 11.07], [-1.32, 10.67, 11.07], [3.8, 8.72, 11.16], [-4.38, 16.06, 12.46], [-2.58, 3.24, 12.54], [-5.12, 5.59, 12.55], [-3.53, 13.9, 12.62], [-7.44, 5.68, 12.71], [-1.33, 1.36, 12.71], [-0.99, 12.11, 12.79], [-8.31, 7.84, 12.86], [-2.19, 9.45, 12.87], [1.33, 12.02, 12.95], [-5.25, 8.64, 14.26], [-1.73, 4.46, 14.33], [-5.38, 15.36, 14.34], [0.73, 10.48, 14.5], [-4.58, 6.48, 14.58], [-1.53, 10.8, 14.58], [-3.78, 11.13, 14.66], [-6.84, 6.25, 14.81], [-7.44, 8.5, 14.82], [-3.92, 4.33, 14.9], [-1.33, 0.94, 16.2], [-0.86, 12.16, 16.28], [-3.92, 13.77, 16.29], [-2.06, 9.5, 16.37], [-4.78, 15.92, 16.45], [1.33, 11.6, 16.45], [-8.69, 7.7, 16.53], [-4.05, 7.38, 16.6], [2.58, 9.72, 16.61], [-7.84, 5.54, 16.69], [-3.78, 4.23, 18.0], [-1.73, 10.94, 18.08], [-0.99, 2.12, 18.08], [-6.58, 6.62, 18.24], [1.53, 8.64, 18.32], [-4.58, 12.96, 18.32], [0.47, 10.66, 18.4], [-5.12, 15.17, 18.56], [-4.38, 6.34, 18.56], [-2.33, 13.05, 18.64], [1.71, 11.74, 19.94], [-8.7, 7.57, 20.05], [-2.07, 9.91, 20.06], [2.6, 9.58, 20.09], [-1.33, 1.37, 20.18], [-7.44, 5.68, 20.18], [-4.04, 7.78, 20.23], [-2.19, 3.55, 20.37], [-5.27, 5.11, 20.31], [-4.79, 16.34, 20.42], [-2.19, 12.96, 21.75], [1.35, 8.77, 21.8], [0.68, 11.0, 21.78], [-2.27, 6.21, 21.99], [-1.55, 10.82, 22.12], [-4.58, 6.42, 22.07], [-6.82, 6.8, 22.13], [-0.72, 1.97, 22.3], [-4.39, 12.79, 22.3], [-0.84, 8.67, 22.45], [-7.33, 5.24, 23.65], [-3.9, 7.93, 23.46], [2.42, 9.53, 23.53], [-5.11, 4.99, 23.62], [1.29, 11.5, 23.84], [-4.84, 15.8, 23.85], [-2.57, 3.45, 23.97], [-0.98, 11.72, 24.08], [-3.45, 14.06, 24.03], [-1.73, 1.28, 24.07], [-12.12, 8.65, 46.91], [-0.79, 2.5, 46.83], [1.18, 3.42, 45.05], [-9.99, 9.11, 45.13], [-5.94, 17.07, 42.79], [-0.96, 2.98, 42.76], [1.14, 3.52, 40.8], [-10.06, 9.28, 40.8], [-12.1, 8.56, 38.75], [-0.89, 2.8, 38.75], [1.14, 3.52, 36.7], [-10.06, 9.28, 36.7], [-12.1, 8.56, 34.65], [-0.89, 2.8, 34.65], [1.14, 3.52, 32.6], [-10.06, 9.28, 32.6], [-12.13, 8.66, 30.67], [-0.83, 2.66, 30.65], [1.21, 3.62, 28.43], [-10.08, 9.23, 28.59], [-12.1, 8.6, 26.88], [-0.82, 2.57, 26.51], [-6.01, 4.33, 46.91], [-6.9, 6.82, 46.83], [-4.93, 7.75, 45.05], [-3.88, 4.79, 45.13], [0.17, 12.74, 42.79], [-7.07, 7.3, 42.76], [-4.97, 7.84, 40.8], [-3.95, 4.96, 40.8], [-5.99, 4.24, 38.75], [-7.0, 7.12, 38.75], [-4.97, 7.84, 36.7], [-3.95, 4.96, 36.7], [-5.99, 4.24, 34.65], [-7.0, 7.12, 34.65], [-4.97, 7.84, 32.6], [-3.95, 4.96, 32.6], [0.19, 12.82, 30.54], [-7.07, 7.27, 30.54], [-4.83, 7.99, 27.94], [-3.97, 4.83, 28.52], [0.09, 12.72, 26.76], [-7.08, 6.77, 26.23], [-8.05, 10.09, 46.91], [-8.93, 12.59, 46.83], [-6.97, 13.51, 45.05], [-5.92, 10.55, 45.13], [-7.98, 9.86, 42.79], [3.12, 4.42, 42.76], [-7.0, 13.6, 40.8], [-5.99, 10.72, 40.8], [-8.02, 10.0, 38.75], [-9.04, 12.88, 38.75], [-7.0, 13.6, 36.7], [-5.99, 10.72, 36.7], [-8.02, 10.0, 34.65], [-9.04, 12.88, 34.65], [-7.0, 13.6, 32.6], [-5.99, 10.72, 32.6], [-8.06, 9.85, 30.58], [-9.12, 13.02, 30.56], [-7.12, 13.32, 28.28], [-6.17, 10.41, 27.2], [-8.16, 9.14, 25.95], [3.08, 4.44, 26.54], [-1.94, 5.77, 46.91], [-2.82, 8.26, 46.83], [-0.86, 9.19, 45.05], [0.19, 6.23, 45.13], [-1.86, 5.54, 42.79], [-2.99, 8.75, 42.76], [-0.89, 9.28, 40.8], [0.13, 6.4, 40.8], [-1.91, 5.68, 38.75], [-2.93, 8.56, 38.75], [-0.89, 9.28, 36.7], [0.13, 6.4, 36.7], [-1.91, 5.68, 34.65], [-2.93, 8.56, 34.65], [-0.89, 9.28, 32.6], [0.13, 6.4, 32.6], [-2.03, 5.78, 30.52], [-2.93, 8.43, 30.49], [-0.97, 9.27, 28.22], [0.29, 6.46, 28.32], [-1.99, 4.77, 25.72], [-2.81, 8.77, 26.18], [-3.98, 11.53, 46.91], [-4.86, 14.03, 46.83], [-2.89, 14.95, 45.05], [-1.85, 11.99, 45.13], [-3.9, 11.3, 42.79], [-5.03, 14.51, 42.76], [-9.04, 6.4, 40.8], [-1.91, 12.16, 40.8], [-3.95, 11.44, 38.75], [-4.97, 14.32, 38.75], [-9.04, 6.4, 36.7], [-1.91, 12.16, 36.7], [-3.95, 11.44, 34.65], [-4.97, 14.32, 34.65], [-9.04, 6.4, 32.6], [-1.91, 12.16, 32.6], [-3.84, 11.54, 30.65], [-4.85, 14.16, 30.6], [-2.92, 15.01, 28.57], [-1.87, 12.17, 28.54], [-3.94, 12.53, 25.68], [-5.21, 14.62, 26.59], [2.14, 7.21, 46.91], [1.25, 9.7, 46.83], [3.22, 10.63, 45.05], [4.26, 7.67, 45.13], [2.21, 6.98, 42.79], [1.08, 10.19, 42.76], [-2.93, 2.08, 40.8], [4.2, 7.84, 40.8], [2.16, 7.12, 38.75], [1.14, 10.0, 38.75], [-2.93, 2.08, 36.7], [4.2, 7.84, 36.7], [2.16, 7.12, 34.65], [1.14, 10.0, 34.65], [-2.93, 2.08, 32.6], [4.2, 7.84, 32.6], [2.08, 7.06, 30.58], [1.09, 10.11, 30.59], [3.08, 10.75, 28.53], [4.18, 7.71, 28.45], [2.23, 7.15, 26.6], [1.22, 10.14, 26.52]], "relaxed_positions_A": [[0.86, 4.26, 6.85], [-7.91, 8.86, 7.04], [-8.39, 10.98, 6.91], [-5.57, 14.57, 7.06], [1.54, 2.23, 7.21], [4.61, 6.53, 7.24], [2.45, 6.98, 7.11], [-3.71, 10.61, 7.42], [-1.24, 4.17, 7.39], [-9.96, 8.66, 7.45], [1.72, 5.35, 8.56], [5.25, 7.83, 8.79], [-6.97, 9.46, 8.85], [-8.18, 13.87, 8.83], [-7.81, 11.64, 8.95], [-1.72, 7.27, 8.87], [-5.62, 12.03, 9.09], [2.09, 3.11, 9.13], [-0.47, 5.4, 9.09], [-4.75, 9.9, 9.19], [-0.73, 8.54, 10.5], [4.38, 6.63, 10.62], [2.06, 6.44, 10.58], [-0.46, 2.31, 10.77], [-1.51, 4.33, 10.84], [-7.64, 8.64, 10.86], [-5.64, 14.98, 10.9], [-8.17, 10.86, 11.07], [-10.49, 10.67, 11.07], [-5.37, 8.72, 11.16], [-1.33, 7.42, 12.46], [-5.64, 11.88, 12.54], [-8.17, 14.23, 12.55], [-0.47, 5.26, 12.62], [1.73, 5.68, 12.71], [-4.38, 10.0, 12.71], [2.06, 3.47, 12.79], [0.86, 7.84, 12.86], [-11.36, 9.45, 12.87], [-7.84, 12.02, 12.95], [3.92, 8.64, 14.26], [-4.78, 13.1, 14.33], [-2.33, 6.71, 14.34], [-8.44, 10.48, 14.5], [-7.64, 15.12, 14.58], [1.53, 2.16, 14.58], [-0.73, 2.48, 14.66], [2.33, 6.25, 14.81], [1.73, 8.5, 14.82], [-6.97, 12.97, 14.9], [-4.38, 9.58, 16.2], [2.19, 3.52, 16.28], [-0.86, 5.12, 16.29], [-11.23, 9.5, 16.37], [-1.73, 7.28, 16.45], [-7.84, 11.6, 16.45], [0.47, 7.7, 16.53], [5.12, 7.38, 16.6], [-6.58, 9.72, 16.61], [1.33, 5.54, 16.69], [-6.84, 12.87, 18.0], [1.33, 2.3, 18.08], [-4.05, 10.76, 18.08], [2.58, 6.62, 18.24], [-7.64, 8.64, 18.32], [-1.53, 4.32, 18.32], [-8.69, 10.66, 18.4], [-2.06, 6.52, 18.56], [-7.44, 14.98, 18.56], [0.73, 4.41, 18.64], [-7.44, 11.76, 19.96], [0.46, 7.56, 20.01], [-11.21, 9.88, 20.04], [-6.58, 9.57, 20.12], [-4.39, 9.98, 20.2], [1.74, 5.68, 20.2], [5.13, 7.81, 20.26], [-5.24, 12.17, 20.35], [-8.31, 13.8, 20.34], [-1.74, 7.72, 20.4], [0.88, 4.31, 21.8], [-7.81, 8.77, 21.85], [-8.38, 11.0, 21.84], [-5.41, 14.81, 22.02], [-10.65, 10.77, 22.11], [4.51, 6.59, 22.13], [2.26, 6.78, 22.15], [-3.82, 10.58, 22.35], [-1.31, 4.24, 22.3], [-10.0, 8.58, 22.5], [1.77, 5.12, 23.69], [5.36, 7.96, 23.79], [-6.99, 9.46, 23.88], [-8.23, 13.72, 23.51], [-7.85, 11.71, 23.92], [-1.84, 7.44, 23.83], [-5.51, 11.95, 24.07], [-10.07, 11.64, 23.98], [-0.47, 5.61, 24.17], [-4.84, 9.7, 24.19], [-2.2, 12.9, 6.85], [1.26, 8.86, 7.04], [0.77, 10.98, 6.91], [-2.52, 5.92, 7.06], [-1.51, 10.87, 7.21], [-4.56, 6.53, 7.24], [-6.72, 6.98, 7.11], [-0.66, 1.96, 7.42], [-4.3, 12.81, 7.39], [-0.79, 8.66, 7.45], [-7.44, 5.35, 8.56], [-3.91, 7.83, 8.79], [2.2, 9.46, 8.85], [-5.13, 5.23, 8.83], [1.35, 11.64, 8.95], [-4.77, 15.91, 8.87], [-2.56, 3.38, 9.09], [-0.97, 11.75, 9.13], [-3.52, 14.04, 9.09], [-1.69, 1.26, 9.19], [-9.9, 8.54, 10.5], [-4.79, 6.63, 10.62], [-7.11, 6.44, 10.58], [-3.52, 10.95, 10.77], [-4.57, 12.97, 10.84], [1.52, 8.64, 10.86], [-2.58, 6.34, 10.9], [1.0, 10.86, 11.07], [-1.32, 10.67, 11.07], [3.8, 8.72, 11.16], [-4.38, 16.06, 12.46], [-2.58, 3.24, 12.54], [-5.12, 5.59, 12.55], [-3.53, 13.9, 12.62], [-7.44, 5.68, 12.71], [-1.33, 1.36, 12.71], [-0.99, 12.11, 12.79], [-8.31, 7.84, 12.86], [-2.19, 9.45, 12.87], [1.33, 12.02, 12.95], [-5.25, 8.64, 14.26], [-1.73, 4.46, 14.33], [-5.38, 15.36, 14.34], [0.73, 10.48, 14.5], [-4.58, 6.48, 14.58], [-1.53, 10.8, 14.58], [-3.78, 11.13, 14.66], [-6.84, 6.25, 14.81], [-7.44, 8.5, 14.82], [-3.92, 4.33, 14.9], [-1.33, 0.94, 16.2], [-0.86, 12.16, 16.28], [-3.92, 13.77, 16.29], [-2.06, 9.5, 16.37], [-4.78, 15.92, 16.45], [1.33, 11.6, 16.45], [-8.69, 7.7, 16.53], [-4.05, 7.38, 16.6], [2.58, 9.72, 16.61], [-7.84, 5.54, 16.69], [-3.78, 4.23, 18.0], [-1.73, 10.94, 18.08], [-0.99, 2.12, 18.08], [-6.58, 6.62, 18.24], [1.53, 8.64, 18.32], [-4.58, 12.96, 18.32], [0.47, 10.66, 18.4], [-5.12, 15.17, 18.56], [-4.38, 6.34, 18.56], [-2.33, 13.05, 18.64], [1.72, 11.74, 19.94], [-8.7, 7.58, 20.05], [-2.07, 9.92, 20.05], [2.6, 9.58, 20.08], [-1.32, 1.37, 20.19], [-7.44, 5.68, 20.18], [-4.04, 7.78, 20.22], [-2.19, 3.55, 20.36], [-5.27, 5.11, 20.3], [-4.79, 16.34, 20.43], [-2.18, 12.97, 21.75], [1.35, 8.77, 21.79], [0.68, 11.0, 21.77], [-2.28, 6.21, 21.99], [-1.55, 10.82, 22.11], [-4.58, 6.42, 22.06], [-6.82, 6.81, 22.12], [-0.71, 1.98, 22.3], [-4.38, 12.79, 22.3], [-0.85, 8.67, 22.44], [-7.32, 5.24, 23.64], [-3.9, 7.95, 23.44], [2.43, 9.53, 23.5], [-5.1, 4.99, 23.61], [1.29, 11.49, 23.84], [-4.84, 15.81, 23.85], [-2.58, 3.44, 23.96], [-0.97, 11.72, 24.07], [-3.44, 14.07, 24.03], [-1.72, 1.28, 24.07], [-12.13, 8.66, 46.89], [-0.79, 2.51, 46.8], [1.18, 3.43, 45.02], [-10.0, 9.12, 45.1], [-5.94, 17.07, 42.76], [-0.96, 2.99, 42.73], [1.14, 3.53, 40.78], [-10.06, 9.29, 40.78], [-12.1, 8.57, 38.73], [-0.89, 2.81, 38.73], [1.14, 3.53, 36.67], [-10.06, 9.29, 36.67], [-12.1, 8.57, 34.62], [-0.89, 2.81, 34.62], [1.14, 3.53, 32.57], [-10.06, 9.29, 32.57], [-12.14, 8.66, 30.64], [-0.85, 2.69, 30.62], [1.23, 3.62, 28.4], [-10.1, 9.26, 28.59], [-12.08, 8.6, 26.87], [-0.84, 2.58, 26.51], [-6.01, 4.33, 46.89], [-6.9, 6.83, 46.8], [-4.93, 7.75, 45.02], [-3.89, 4.8, 45.1], [0.17, 12.75, 42.76], [-7.07, 7.31, 42.73], [-4.97, 7.85, 40.78], [-3.95, 4.97, 40.78], [-5.99, 4.25, 38.73], [-7.01, 7.13, 38.73], [-4.97, 7.85, 36.67], [-3.95, 4.97, 36.67], [-5.99, 4.25, 34.62], [-7.01, 7.13, 34.62], [-4.97, 7.85, 32.57], [-3.95, 4.97, 32.57], [0.19, 12.84, 30.53], [-7.07, 7.26, 30.51], [-4.81, 7.91, 27.97], [-4.01, 4.91, 28.49], [0.09, 12.7, 26.76], [-6.99, 6.74, 26.23], [-8.05, 10.1, 46.89], [-8.94, 12.59, 46.8], [-6.97, 13.51, 45.02], [-5.92, 10.56, 45.1], [-7.98, 9.87, 42.76], [3.12, 4.43, 42.73], [-7.01, 13.61, 40.78], [-5.99, 10.73, 40.78], [-8.02, 10.01, 38.73], [-9.04, 12.89, 38.73], [-7.01, 13.61, 36.67], [-5.99, 10.73, 36.67], [-8.02, 10.01, 34.62], [-9.04, 12.89, 34.62], [-7.01, 13.61, 32.57], [-5.99, 10.73, 32.57], [-8.07, 9.86, 30.57], [-9.11, 13.0, 30.55], [-7.09, 13.16, 28.24], [-6.2, 10.41, 27.15], [-8.16, 9.08, 25.93], [3.1, 4.45, 26.53], [-1.94, 5.77, 46.89], [-2.82, 8.27, 46.8], [-0.86, 9.19, 45.02], [0.19, 6.24, 45.1], [-1.87, 5.55, 42.76], [-3.0, 8.75, 42.73], [-0.89, 9.29, 40.78], [0.12, 6.41, 40.78], [-1.91, 5.69, 38.73], [-2.93, 8.57, 38.73], [-0.89, 9.29, 36.67], [0.12, 6.41, 36.67], [-1.91, 5.69, 34.62], [-2.93, 8.57, 34.62], [-0.89, 9.29, 32.57], [0.12, 6.41, 32.57], [-2.03, 5.77, 30.5], [-2.94, 8.44, 30.45], [-0.97, 9.25, 28.22], [0.28, 6.49, 28.3], [-2.02, 4.77, 25.71], [-2.83, 8.74, 26.2], [-3.98, 11.54, 46.89], [-4.86, 14.03, 46.8], [-2.9, 14.95, 45.02], [-1.85, 12.0, 45.1], [-3.9, 11.31, 42.76], [-5.03, 14.51, 42.73], [-9.04, 6.41, 40.78], [-1.91, 12.17, 40.78], [-3.95, 11.45, 38.73], [-4.97, 14.33, 38.73], [-9.04, 6.41, 36.67], [-1.91, 12.17, 36.67], [-3.95, 11.45, 34.62], [-4.97, 14.33, 34.62], [-9.04, 6.41, 32.57], [-1.91, 12.17, 32.57], [-3.84, 11.54, 30.63], [-4.85, 14.18, 30.57], [-2.92, 15.0, 28.57], [-1.87, 12.19, 28.54], [-3.94, 12.54, 25.68], [-5.25, 14.61, 26.6], [2.13, 7.22, 46.89], [1.25, 9.71, 46.8], [3.22, 10.63, 45.02], [4.26, 7.68, 45.1], [2.21, 6.99, 42.76], [1.08, 10.19, 42.73], [-2.93, 2.09, 40.78], [4.2, 7.85, 40.78], [2.16, 7.13, 38.73], [1.14, 10.01, 38.73], [-2.93, 2.09, 36.67], [4.2, 7.85, 36.67], [2.16, 7.13, 34.62], [1.14, 10.01, 34.62], [-2.93, 2.09, 32.57], [4.2, 7.85, 32.57], [2.09, 7.06, 30.56], [1.09, 10.09, 30.57], [3.1, 10.75, 28.53], [4.17, 7.82, 28.44], [2.23, 7.22, 26.57], [1.23, 10.09, 26.49]], "largest_force_eV_per_A": 0.068}, "notes_on_the_results": {"warnings": ["Spin–orbit coupling may close or invert PbS's gap, so its edges may be out by a few tenths of an eV.", "The joined cell has rearranged, moving an atom of S in PbS by 1.4 Å, and another search could end elsewhere.", "The crystals have begun to react or mix, and the values include that. These atoms have lost at least half of their shortest bonds to their own crystal, and are bonded to the other: 1 S of PbS (from Pb to Y).", "The comparison with measurements had no search of the whole zone, and took every spin–orbit shift from r²SCAN, so it doesn't test how the edges of PbS are found here."]}, "run_times": ["structure search with the learned potential PET-MAD and D3 (332 atoms): 916 s on 16 vCPUs (AMD EPYC).", "r²SCAN+rVV10 potentials and edges of a bulk crystal in our DFT code, 2 runs (2 to 40 atoms): 5 to 9 s each on 16 vCPUs (AMD EPYC).", "HSE06 band edges of a bulk crystal in our DFT code (40 atoms): 12 s on 60 vCPUs (AMD EPYC).", "HSE06 band edges of a bulk crystal in our DFT code (2 atoms): 8 s on 16 vCPUs (AMD EPYC).", "r²SCAN+rVV10 relaxation of a slab in our DFT code, 2 runs (332 atoms): 628 to 893 s each on 60 vCPUs (Intel Xeon).", "r²SCAN+rVV10 single point of a slab in our DFT code, 2 runs (332 atoms): 316 to 410 s each on 60 vCPUs (Intel Xeon).", "r²SCAN+rVV10 relaxation of a slab in our DFT code, 3 runs (132 to 200 atoms): 149 to 267 s each on 16 vCPUs (AMD EPYC).", "r²SCAN+rVV10 single point of a slab in our DFT code, 3 runs (132 to 200 atoms): 84 to 154 s each on 16 vCPUs (AMD EPYC).", "HSE06 band edges of Y₂O₃, at listed points and over the zone, in our DFT code (40 atoms): 21 s on 16 vCPUs (AMD EPYC).", "HSE06 band edges of PbS, at listed points and over the zone, in our DFT code (2 atoms): 9 s on 16 vCPUs (AMD EPYC).", "HSE06 band edges of PbS over the zone, without and with spin–orbit coupling, each started from r²SCAN, in our DFT code (2 atoms): 54 s on 16 vCPUs (Intel Xeon)."]}